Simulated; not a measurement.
{"series": "Adsorption of trimethylsilyl compounds, Me3SiX, on bare monoclinic HfO₂(-111)", "what_changes": "the group X", "about": "These values are gathered from the members' own records, and the series may have further members that aren't given here. A pair of members is compared in the methods that have both. The methods disagree on it if two put it in opposite orders, each by more than any stated margin, and it's otherwise too close to tell if one is within that margin. Signs are counted likewise. A percentage is null where the mean size is within the margin. Agreement between methods doesn't show that they're right.", "quantities": [{"quantity": "adsorption energy, in eV", "methods_and_checks": ["Plane-wave PAW DFT, with one adsorbate in a periodic slab's cell. A learned potential proposed the poses, r²SCAN+rVV10 relaxed the best, and the other functionals took its lowest structure, which they relaxed again on metals and left as it was elsewhere, so another form may be lower in them. Each value is for the lowest structure found in which the adsorbate stays whole, counted from the clean slab and the free adsorbate, and is negative for binding. A member that reacted in every start, or in effect in its lowest structure, is missing. Reactions weren't searched for and no barrier was calculated, so a member with no remark on a lower product may be only metastable too. Members can also differ in their cell, as each one's coverage shows, and unlike surfaces in their slab's thickness and in how fully they're ended."], "members": [{"member": "SiHMe3", "note": "0.8 per nm²; H bonded to the surface's Hf at 2.16 Å; its class is unchecked against measurements", "r²SCAN+rVV10": -0.92, "rev-vdW-DF2": -0.75, "RPBE-D3": -0.79, "HSE06-D3": -1.05, "ωB97M-V": -0.96}, {"member": "SiMe4", "note": "0.8 per nm²; H partly bonded to the surface's Hf at 2.59 Å; its class is unchecked against measurements", "r²SCAN+rVV10": -0.7, "rev-vdW-DF2": -0.51, "RPBE-D3": -0.56, "HSE06-D3": -0.82, "ωB97M-V": -0.75}, {"member": "SiMe3F", "note": "0.8 per nm²; F bonded to the surface's Hf at 2.29 Å; the search also met a lower product of a reaction, at -2.20 eV in r²SCAN+rVV10; its class is unchecked against measurements", "r²SCAN+rVV10": -1.11, "rev-vdW-DF2": -0.88, "RPBE-D3": -0.79, "HSE06-D3": -1.16, "ωB97M-V": -1.16}, {"member": "SiMe3Cl", "note": "0.8 per nm²; Cl bonded to the surface's Hf at 2.95 Å; the search also met a lower product of a reaction, at -2.52 eV in r²SCAN+rVV10; its class is unchecked against measurements", "r²SCAN+rVV10": -0.87, "rev-vdW-DF2": -0.68, "RPBE-D3": -0.63, "HSE06-D3": -1.0, "ωB97M-V": -0.92}, {"member": "SiMe3(OH)", "note": "0.8 per nm²; O bonded to the surface's Hf at 2.25 Å, hydrogen-bonded; the search also met a lower product of a reaction, at -2.26 eV in r²SCAN+rVV10; its class is unchecked against measurements", "r²SCAN+rVV10": -1.64, "rev-vdW-DF2": -1.42, "RPBE-D3": -1.38, "HSE06-D3": -1.72, "ωB97M-V": -1.69}, {"member": "SiMe3(OMe)", "note": "0.8 per nm²; O bonded to the surface's Hf at 2.33 Å; its class is unchecked against measurements", "r²SCAN+rVV10": -1.38, "rev-vdW-DF2": -1.13, "RPBE-D3": -1.09, "HSE06-D3": -1.46, "ωB97M-V": -1.48}, {"member": "SiMe3(NMe2)", "note": "0.8 per nm²; N bonded to the surface's Hf at 2.51 Å; its class is unchecked against measurements", "r²SCAN+rVV10": -1.42, "rev-vdW-DF2": -1.16, "RPBE-D3": -1.19, "HSE06-D3": -1.51, "ωB97M-V": -1.52}, {"member": "SiMe3(NHSiMe3)", "note": "0.8 per nm²; N bonded to the surface's Hf at 2.51 Å; the search also met a lower product of a reaction, at -2.40 eV in r²SCAN+rVV10; its class is unchecked against measurements", "r²SCAN+rVV10": -1.5, "rev-vdW-DF2": -1.13, "RPBE-D3": -1.2, "HSE06-D3": -1.71, "ωB97M-V": -1.65}], "agreement": {"margin": 0.05, "all methods": {"on_each_member's_sign": {"agree": 8, "disagree": 0}, "on_each_pair's_order": {"agree": 22, "disagree": 0, "too_close_to_tell": 6}}, "rev-vdW-DF2 against r²SCAN+rVV10": {"on_each_member's_sign": {"agree": 8, "disagree": 0}, "on_each_pair's_order": {"agree": 24, "disagree": 0, "too_close_to_tell": 4}, "mean_difference": 0.235, "mean_absolute_difference_as_percent_of_the_mean_size": 19.7, "mean_absolute_difference_in_changes_between_members_as_percent_of_their_mean_size": 16.9}, "RPBE-D3 against r²SCAN+rVV10": {"on_each_member's_sign": {"agree": 8, "disagree": 0}, "on_each_pair's_order": {"agree": 24, "disagree": 0, "too_close_to_tell": 4}, "mean_difference": 0.239, "mean_absolute_difference_as_percent_of_the_mean_size": 20.0, "mean_absolute_difference_in_changes_between_members_as_percent_of_their_mean_size": 20.3}, "HSE06-D3 against r²SCAN+rVV10": {"on_each_member's_sign": {"agree": 8, "disagree": 0}, "on_each_pair's_order": {"agree": 25, "disagree": 0, "too_close_to_tell": 3}, "mean_difference": -0.111, "mean_absolute_difference_as_percent_of_the_mean_size": 9.3, "mean_absolute_difference_in_changes_between_members_as_percent_of_their_mean_size": 13.5}, "ωB97M-V against r²SCAN+rVV10": {"on_each_member's_sign": {"agree": 8, "disagree": 0}, "on_each_pair's_order": {"agree": 25, "disagree": 0, "too_close_to_tell": 3}, "mean_difference": -0.0737, "mean_absolute_difference_as_percent_of_the_mean_size": 6.2, "mean_absolute_difference_in_changes_between_members_as_percent_of_their_mean_size": 10.2}}}]}